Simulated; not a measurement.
{"formula": "Na3TcN3", "space_group": "P2_1/c", "property": "Bader charges", "method": {"name": "r²SCAN, with Bader's analysis of the density", "program": "our DFT code", "known_error": "In our tests on over 100 crystals, our DFT code's and VASP's mean charges of an element differed by 0.01 e in the median, and by about 0.3 e at most, in perchlorates, where our DFT code's match a calculation with all the electrons."}, "notes": ["Sites are numbered by element in the order of the structure's list, and are given only where an element's atoms differ by 0.05 e or more.", "A Bader charge is not an oxidation state: in a salt it's usually smaller, and in an alloy it also counts how the atoms share the space.", "Our own script averages the atoms' charges, and gives any maximum of the density on a bond between two like atoms of a non-metal or metalloid to those atoms.", "The remaining notes are on the crystal's structure and ground state.", "The gap in r²SCAN is typically 20 to 30% too narrow, by our tests."], "values": {"mean_charges_e": {"Na": 0.85, "Tc": 1.63, "N": -1.4}, "charges_of_unlike_sites_e": {"N1": -1.38, "N2": -1.45, "N3": -1.37}, "mean_basin_volumes_Å3": {"Na": 9.2, "Tc": 14.1, "N": 20.7}}, "structure": {"cell": {"a": 6.671, "b": 6.276, "c": 9.958, "beta": 94.87}, "sites": [["Na", "4e", 0.0672, 0.1127, 0.1552], ["Na", "4e", 0.3619, 0.6899, 0.8099], ["Na", "4e", 0.3696, 0.1735, 0.9179], ["Tc", "4e", 0.1612, 0.587, 0.0641], ["N", "4e", 0.1214, 0.067, 0.3933], ["N", "4e", 0.2467, 0.6495, 0.533], ["N", "4e", 0.3151, 0.0532, 0.6857]], "relaxed_in": "r²SCAN", "starting_structure": "a guess, made by putting other elements into another crystal's structure, and relaxing or resizing it with learned potentials"}, "ground_state": {"method": "r²SCAN", "program": "our DFT code", "energy_above_hull_meV_per_atom": 0, "magnetic_order": "none"}, "notes_on_the_results": {"notes": ["The remaining notes are on the crystal's structure and ground state.", "An estimate puts this formula's other structure higher. It rests on a stored DFT result in our DFT code's r²SCAN+rVV10, shifted by a fit to the scale of our DFT code's r²SCAN. Only the shift depends on a structure that a learned potential relaxed."]}, "run_times": {"this_property": ["Our DFT code, r²SCAN single point with Bader charges (28 atoms, 90 k-points): 16 s on 16 vCPUs (Intel Xeon)."]}}